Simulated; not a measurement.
{"series": "Thermal ALD from Ni(tmeda)Cl2 and AlCl3 and then H2", "what_changes": "the film or its face", "about": "These values are gathered from the members' own records, and the series may have further members that aren't given here. A pair of members is compared in the methods that have both. The methods disagree on it if two put it in opposite orders, each by more than any stated margin, and it's otherwise too close to tell if one is within that margin. Signs are counted likewise. A percentage is null where the mean size is within the margin. Agreement between methods doesn't show that they're right.", "quantities": [{"quantity": "the lowest temperature at which one dose of the precursor by itself leaves a C atom a nm² in broken ligands, in K", "methods_and_checks": ["Our own mean-field simulations of thermal ALD on one face of the film, every 25 °C from 50 to 650 °C, with rate constants from plane-wave DFT: rev-vdW-DF2's structures and vibrations, and each functional's single points. Doses are 10 Pa of the precursor for 2 s and 100 Pa of each co-reactant for 10 s. optB88-vdW is close kin to rev-vdW-DF2, and RPBE has no dispersion, which can give a molecule a false barrier to landing. The model has only the film's own surface and buries free carbon only where a quantity says so, so it can miss the decomposition that ends a real window. It assumes that by-products never return, so that an uphill cycle can run, that a dose of Si or B limits itself, and that just one layer of a compound film can react in a cycle, and mixes freely. It also assumes that H and a co-reactant's own species don't crowd the precursor's, though in DFT's layers they do. Many windows rest on that, so a note gives rev-vdW-DF2's value with shared crowding where it differs. Each cycle has its own list of steps, whose choice can change a carbon-bearing precursor's growth hundreds of times, and decide whether there is any. A full layer can jam, since a step's products need their whole size in it, which can give a false lack of growth. Growth can be very sensitive to those sizes: making one residue 7% smaller cut one cycle's a hundredfold, and giving fragments that differ only in H their own sizes, in place of one, moved some onsets by over 200 K, in several functionals alike. Growth counts as the film's where it's near its composition, the precursor doesn't go on depositing with its residues, and no one foreign solid stays favoured, with over one atom a nm² of its foreign elements on the face, through all the doses (in unlimited growth, the precursor's) of the last cycle, or of most of the last ones where they swing. One usually is after some dose, so a real film may be impure. Growth doesn't count as self-limited where a longer dose of the precursor, or of a co-reactant with Al or Zn, was found to raise the deposit steeply, to several layers. All four functionals put every checked deposition from a halide, a carbonyl or RuO4 too far uphill, by about half of its enthalpy's mean size, so a lack of growth, or etching, may be false even where they agree. This model missed our pass mark against published processes (70% of each outcome right, and temperatures within 50 K, better than guessing their median and 75% in order). So did an earlier version, whose cases guided its changes. It ran at its own doses, on flat faces, and is fitted to no case, but wasn't built blind to any. Growth counted, self-limited or not, at any temperature that the paper tried, unless one foreign solid stayed favoured. The figures are rev-vdW-DF2's. Its new cases are too few for a pass. Of 6 processes that grew the metal, it grew it in 3, but all of those are just old cases with one more dose. In 6 that grew an oxide or a nitride, it grew no metal, but nothing else either. For 7 precursors, its temperatures of decomposition were a mean 219 K from the published ones (42% of the absolute temperature; +162 K with its sign), or 120 K (23%; +40 K) if their carbon can become graphite, against 85 K for guessing their median. Many of the published ones are only upper bounds, and one is disputed. On the old cases, which are no test of the changes, it grew the metal in 19 of the 24 that did (RPBE in 4, and rev-vdW-DF2 in 2 if every adsorbate crowds every other), and wrongly in 3 of the 11 that didn't. It was off by 78 K (16%; +58 K) in 18 lowest reported temperatures of growth, against 47 K for guessing, and by 267 K (50%; +255 K) in 8 of decomposition, or 126 K (24%; +37 K) with graphite, against 86 K. Temperatures outside 50 to 650 °C count as those ends, and without graphite 9 of the 15 precursors didn't decompose below 650 °C. Most of the processes that grew the metal burn the ligands of Ru, Rh or Ir, and none confirms the model's growth from a chloride, or of a silicide or an aluminide. The model also missed our pass mark on published processes for Co, Cu, Ni, Pt, W and four nitrides, with no silicide or aluminide among them. They were listed beforehand, but the model was then changed after runs on closely related cycles, and a few weren't calculated. In rev-vdW-DF2 it grew the metal in 13 of 15 that did (7 if every adsorbate crowds every other, and 4 in RPBE), though two of those were only a Cu precursor's own decomposition. The count stayed at 13 until more of nitrogen's steps were added, which made it 14, but that came after these results had been seen, so the gain is no test. It grew the metal in just 2 of 12 more that had been set aside as poorer tests. It grew a conducting nitride in 2 of 10 that did, and only from 450 °C. Of 28 that gave an oxide, another nitride or nothing, it wrongly grew the conductor in 11 (4 with that crowding), and nothing in 14. With O₂ or O₃ as the only co-reactant, all 12 processes of Co, Cu, Ni and W really gave oxides, but it gave the metal in 7. It was off by a mean 122 K (23% of the absolute temperature; +89 K with its sign) in 11 lowest reported temperatures of growth, most of all on the nitrides, against 79 K for guessing their median. In 11 temperatures of decomposition, many only bounds and none on Cu or Ni, it was off by 264 K (51%; +264 K), or 135 K (26%; +84 K) with graphite, against 66 K. Those figures count as 650 °C the 2 that didn't grow below that, and the 7 that didn't decompose (1 with graphite)."], "members": [{"member": "NiAl(100)", "note": "None up to 923 K in RPBE. Perhaps lower in rev-vdW-DF2 and r²SCAN+rVV10. Any metal from the precursor by itself grows at this compound face's rates, though it would soon cover the face, so such growth may be false. As the precursor lands, a ligand already lets go of much of its hold on the metal, so its binding includes that, and its first barriers aren't those of the whole molecule. Whether a search finds such a form is partly chance, and can make similar precursors' binding differ by over 2 eV. The precursor's carbon has no sink in the model's main runs, so any that stays shuts the face, and limits the growth by assumption. A lack of deposition by the precursor alone, or a window's upper end, is therefore no sign that it's stable. In the other limit, if its carbon can also become graphite with no barrier, which may be too easy, the precursor alone first goes on depositing at 350 °C in rev-vdW-DF2. Only bare C atoms and chains become graphite, so any other fragments can jam the face, and delay that by over 100 K. Each functional takes free Ni(tmeda)Cl2 at its own lowest spin, with 0 unpaired electrons in rev-vdW-DF2, but 2 in r²SCAN+rVV10 and 2 in RPBE. On the face they all began from rev-vdW-DF2's spin, so one that favours another may bind it too weakly, by up to several tenths of an eV. Near or below the simulated amounts of C*, DFT's layers rebuild the face or react, so their saturation is unsure, and a real face may go on reacting.", "rev-vdW-DF2": 323.0, "r²SCAN+rVV10": 323.0, "optB88-vdW": 348.0}, {"member": "NiAl(110)", "note": "With shared crowding, 598 K. The precursor's carbon has no sink in the model's main runs, so any that stays shuts the face, and limits the growth by assumption. A lack of deposition by the precursor alone, or a window's upper end, is therefore no sign that it's stable. In the other limit, if its carbon can also become graphite with no barrier, which may be too easy, the precursor alone first goes on depositing at 425 °C in rev-vdW-DF2. Only bare C atoms and chains become graphite, so any other fragments can jam the face, and delay that by over 100 K. Each functional takes free Ni(tmeda)Cl2 at its own lowest spin, with 0 unpaired electrons in rev-vdW-DF2, but 2 in r²SCAN+rVV10 and 2 in RPBE. On the face they all began from rev-vdW-DF2's spin, so one that favours another may bind it too weakly, by up to several tenths of an eV.", "rev-vdW-DF2": 448.0, "r²SCAN+rVV10": 348.0, "optB88-vdW": 648.0, "RPBE": 898.0}, {"member": "Ni₂Al₃(10-11)", "note": "None up to 923 K in rev-vdW-DF2, r²SCAN+rVV10, optB88-vdW and RPBE. As the precursor lands, a ligand already lets go of much of its hold on the metal, so its binding includes that, and its first barriers aren't those of the whole molecule. Whether a search finds such a form is partly chance, and can make similar precursors' binding differ by over 2 eV. The precursor's carbon has no sink in the model's main runs, so any that stays shuts the face, and limits the growth by assumption. A lack of deposition by the precursor alone, or a window's upper end, is therefore no sign that it's stable. In the other limit, if its carbon can also become graphite with no barrier, which may be too easy, the precursor alone still stops up to 650 °C in rev-vdW-DF2. Other residues, or fragments that don't reach bare C, can still shut the face, so that is no sign of stability either. Each functional takes free Ni(tmeda)Cl2 at its own lowest spin, with 0 unpaired electrons in rev-vdW-DF2, but 2 in r²SCAN+rVV10 and 2 in RPBE. On the face they all began from rev-vdW-DF2's spin, so one that favours another may bind it too weakly, by up to several tenths of an eV."}], "agreement": {"margin": 25.0, "all methods but RPBE": {"on_each_member's_sign": {"agree": 2, "disagree": 0}, "on_each_pair's_order": {"agree": 0, "disagree": 0, "too_close_to_tell": 1}}, "all methods": {"on_each_member's_sign": {"agree": 2, "disagree": 0}, "on_each_pair's_order": {"agree": 0, "disagree": 0, "too_close_to_tell": 1}}, "r²SCAN+rVV10 against rev-vdW-DF2": {"on_each_member's_sign": {"agree": 2, "disagree": 0}, "on_each_pair's_order": {"agree": 0, "disagree": 0, "too_close_to_tell": 1}, "mean_difference": -50.0, "mean_absolute_difference_as_percent_of_the_mean_size": 13.0, "mean_absolute_difference_in_changes_between_members_as_percent_of_their_mean_size": 80.0}, "optB88-vdW against rev-vdW-DF2": {"on_each_member's_sign": {"agree": 2, "disagree": 0}, "on_each_pair's_order": {"agree": 1, "disagree": 0}, "mean_difference": 112.0, "mean_absolute_difference_as_percent_of_the_mean_size": 29.2, "mean_absolute_difference_in_changes_between_members_as_percent_of_their_mean_size": 140.0}}}, {"quantity": "the lowest temperature at which the precursor by itself goes on depositing if its carbon can also become graphite with no barrier, in K", "methods_and_checks": ["Our own mean-field simulations of thermal ALD on one face of the film, every 25 °C from 50 to 650 °C, with rate constants from plane-wave DFT: rev-vdW-DF2's structures and vibrations, and each functional's single points. Doses are 10 Pa of the precursor for 2 s and 100 Pa of each co-reactant for 10 s. optB88-vdW is close kin to rev-vdW-DF2, and RPBE has no dispersion, which can give a molecule a false barrier to landing. The model has only the film's own surface and buries free carbon only where a quantity says so, so it can miss the decomposition that ends a real window. It assumes that by-products never return, so that an uphill cycle can run, that a dose of Si or B limits itself, and that just one layer of a compound film can react in a cycle, and mixes freely. It also assumes that H and a co-reactant's own species don't crowd the precursor's, though in DFT's layers they do. Many windows rest on that, so a note gives rev-vdW-DF2's value with shared crowding where it differs. Each cycle has its own list of steps, whose choice can change a carbon-bearing precursor's growth hundreds of times, and decide whether there is any. A full layer can jam, since a step's products need their whole size in it, which can give a false lack of growth. Growth can be very sensitive to those sizes: making one residue 7% smaller cut one cycle's a hundredfold, and giving fragments that differ only in H their own sizes, in place of one, moved some onsets by over 200 K, in several functionals alike. Growth counts as the film's where it's near its composition, the precursor doesn't go on depositing with its residues, and no one foreign solid stays favoured, with over one atom a nm² of its foreign elements on the face, through all the doses (in unlimited growth, the precursor's) of the last cycle, or of most of the last ones where they swing. One usually is after some dose, so a real film may be impure. Growth doesn't count as self-limited where a longer dose of the precursor, or of a co-reactant with Al or Zn, was found to raise the deposit steeply, to several layers. All four functionals put every checked deposition from a halide, a carbonyl or RuO4 too far uphill, by about half of its enthalpy's mean size, so a lack of growth, or etching, may be false even where they agree. This model missed our pass mark against published processes (70% of each outcome right, and temperatures within 50 K, better than guessing their median and 75% in order). So did an earlier version, whose cases guided its changes. It ran at its own doses, on flat faces, and is fitted to no case, but wasn't built blind to any. Growth counted, self-limited or not, at any temperature that the paper tried, unless one foreign solid stayed favoured. The figures are rev-vdW-DF2's. Its new cases are too few for a pass. Of 6 processes that grew the metal, it grew it in 3, but all of those are just old cases with one more dose. In 6 that grew an oxide or a nitride, it grew no metal, but nothing else either. For 7 precursors, its temperatures of decomposition were a mean 219 K from the published ones (42% of the absolute temperature; +162 K with its sign), or 120 K (23%; +40 K) if their carbon can become graphite, against 85 K for guessing their median. Many of the published ones are only upper bounds, and one is disputed. On the old cases, which are no test of the changes, it grew the metal in 19 of the 24 that did (RPBE in 4, and rev-vdW-DF2 in 2 if every adsorbate crowds every other), and wrongly in 3 of the 11 that didn't. It was off by 78 K (16%; +58 K) in 18 lowest reported temperatures of growth, against 47 K for guessing, and by 267 K (50%; +255 K) in 8 of decomposition, or 126 K (24%; +37 K) with graphite, against 86 K. Temperatures outside 50 to 650 °C count as those ends, and without graphite 9 of the 15 precursors didn't decompose below 650 °C. Most of the processes that grew the metal burn the ligands of Ru, Rh or Ir, and none confirms the model's growth from a chloride, or of a silicide or an aluminide. The model also missed our pass mark on published processes for Co, Cu, Ni, Pt, W and four nitrides, with no silicide or aluminide among them. They were listed beforehand, but the model was then changed after runs on closely related cycles, and a few weren't calculated. In rev-vdW-DF2 it grew the metal in 13 of 15 that did (7 if every adsorbate crowds every other, and 4 in RPBE), though two of those were only a Cu precursor's own decomposition. The count stayed at 13 until more of nitrogen's steps were added, which made it 14, but that came after these results had been seen, so the gain is no test. It grew the metal in just 2 of 12 more that had been set aside as poorer tests. It grew a conducting nitride in 2 of 10 that did, and only from 450 °C. Of 28 that gave an oxide, another nitride or nothing, it wrongly grew the conductor in 11 (4 with that crowding), and nothing in 14. With O₂ or O₃ as the only co-reactant, all 12 processes of Co, Cu, Ni and W really gave oxides, but it gave the metal in 7. It was off by a mean 122 K (23% of the absolute temperature; +89 K with its sign) in 11 lowest reported temperatures of growth, most of all on the nitrides, against 79 K for guessing their median. In 11 temperatures of decomposition, many only bounds and none on Cu or Ni, it was off by 264 K (51%; +264 K), or 135 K (26%; +84 K) with graphite, against 66 K. Those figures count as 650 °C the 2 that didn't grow below that, and the 7 that didn't decompose (1 with graphite)."], "members": [{"member": "NiAl(100)", "note": "With shared crowding, 648 K. Any metal from the precursor by itself grows at this compound face's rates, though it would soon cover the face, so such growth may be false. As the precursor lands, a ligand already lets go of much of its hold on the metal, so its binding includes that, and its first barriers aren't those of the whole molecule. Whether a search finds such a form is partly chance, and can make similar precursors' binding differ by over 2 eV. The precursor's carbon has no sink in the model's main runs, so any that stays shuts the face, and limits the growth by assumption. A lack of deposition by the precursor alone, or a window's upper end, is therefore no sign that it's stable. In the other limit, if its carbon can also become graphite with no barrier, which may be too easy, the precursor alone first goes on depositing at 350 °C in rev-vdW-DF2. Only bare C atoms and chains become graphite, so any other fragments can jam the face, and delay that by over 100 K. Each functional takes free Ni(tmeda)Cl2 at its own lowest spin, with 0 unpaired electrons in rev-vdW-DF2, but 2 in r²SCAN+rVV10 and 2 in RPBE. On the face they all began from rev-vdW-DF2's spin, so one that favours another may bind it too weakly, by up to several tenths of an eV. Near or below the simulated amounts of C*, DFT's layers rebuild the face or react, so their saturation is unsure, and a real face may go on reacting.", "rev-vdW-DF2": 623.0, "r²SCAN+rVV10": 648.0, "optB88-vdW": 623.0, "RPBE": 848.0}, {"member": "NiAl(110)", "note": "With shared crowding, 723 K. The precursor's carbon has no sink in the model's main runs, so any that stays shuts the face, and limits the growth by assumption. A lack of deposition by the precursor alone, or a window's upper end, is therefore no sign that it's stable. In the other limit, if its carbon can also become graphite with no barrier, which may be too easy, the precursor alone first goes on depositing at 425 °C in rev-vdW-DF2. Only bare C atoms and chains become graphite, so any other fragments can jam the face, and delay that by over 100 K. Each functional takes free Ni(tmeda)Cl2 at its own lowest spin, with 0 unpaired electrons in rev-vdW-DF2, but 2 in r²SCAN+rVV10 and 2 in RPBE. On the face they all began from rev-vdW-DF2's spin, so one that favours another may bind it too weakly, by up to several tenths of an eV.", "rev-vdW-DF2": 698.0, "r²SCAN+rVV10": 773.0, "optB88-vdW": 698.0, "RPBE": 873.0}, {"member": "Ni₂Al₃(10-11)", "note": "No temperature can be given in rev-vdW-DF2, r²SCAN+rVV10, optB88-vdW and RPBE. As the precursor lands, a ligand already lets go of much of its hold on the metal, so its binding includes that, and its first barriers aren't those of the whole molecule. Whether a search finds such a form is partly chance, and can make similar precursors' binding differ by over 2 eV. The precursor's carbon has no sink in the model's main runs, so any that stays shuts the face, and limits the growth by assumption. A lack of deposition by the precursor alone, or a window's upper end, is therefore no sign that it's stable. In the other limit, if its carbon can also become graphite with no barrier, which may be too easy, the precursor alone still stops up to 650 °C in rev-vdW-DF2. Other residues, or fragments that don't reach bare C, can still shut the face, so that is no sign of stability either. Each functional takes free Ni(tmeda)Cl2 at its own lowest spin, with 0 unpaired electrons in rev-vdW-DF2, but 2 in r²SCAN+rVV10 and 2 in RPBE. On the face they all began from rev-vdW-DF2's spin, so one that favours another may bind it too weakly, by up to several tenths of an eV."}], "agreement": {"margin": 25.0, "all methods but RPBE": {"on_each_member's_sign": {"agree": 2, "disagree": 0}, "on_each_pair's_order": {"agree": 1, "disagree": 0}}, "all methods": {"on_each_member's_sign": {"agree": 2, "disagree": 0}, "on_each_pair's_order": {"agree": 0, "disagree": 0, "too_close_to_tell": 1}}, "r²SCAN+rVV10 against rev-vdW-DF2": {"on_each_member's_sign": {"agree": 2, "disagree": 0}, "on_each_pair's_order": {"agree": 1, "disagree": 0}, "mean_difference": 50.0, "mean_absolute_difference_as_percent_of_the_mean_size": 7.6, "mean_absolute_difference_in_changes_between_members_as_percent_of_their_mean_size": 66.7}, "optB88-vdW against rev-vdW-DF2": {"on_each_member's_sign": {"agree": 2, "disagree": 0}, "on_each_pair's_order": {"agree": 1, "disagree": 0}, "mean_difference": 0.0, "mean_absolute_difference_as_percent_of_the_mean_size": 0.0, "mean_absolute_difference_in_changes_between_members_as_percent_of_their_mean_size": 0.0}, "RPBE against rev-vdW-DF2": {"on_each_member's_sign": {"agree": 2, "disagree": 0}, "on_each_pair's_order": {"agree": 0, "disagree": 0, "too_close_to_tell": 1}, "mean_difference": 200.0, "mean_absolute_difference_as_percent_of_the_mean_size": 30.3, "mean_absolute_difference_in_changes_between_members_as_percent_of_their_mean_size": 66.7}}}, {"quantity": "the width of the film's window of self-limited growth up to 400 °C, in K (25 for each temperature in it)", "methods_and_checks": ["Our own mean-field simulations of thermal ALD on one face of the film, every 25 °C from 50 to 650 °C, with rate constants from plane-wave DFT: rev-vdW-DF2's structures and vibrations, and each functional's single points. Doses are 10 Pa of the precursor for 2 s and 100 Pa of each co-reactant for 10 s. optB88-vdW is close kin to rev-vdW-DF2, and RPBE has no dispersion, which can give a molecule a false barrier to landing. The model has only the film's own surface and buries free carbon only where a quantity says so, so it can miss the decomposition that ends a real window. It assumes that by-products never return, so that an uphill cycle can run, that a dose of Si or B limits itself, and that just one layer of a compound film can react in a cycle, and mixes freely. It also assumes that H and a co-reactant's own species don't crowd the precursor's, though in DFT's layers they do. Many windows rest on that, so a note gives rev-vdW-DF2's value with shared crowding where it differs. Each cycle has its own list of steps, whose choice can change a carbon-bearing precursor's growth hundreds of times, and decide whether there is any. A full layer can jam, since a step's products need their whole size in it, which can give a false lack of growth. Growth can be very sensitive to those sizes: making one residue 7% smaller cut one cycle's a hundredfold, and giving fragments that differ only in H their own sizes, in place of one, moved some onsets by over 200 K, in several functionals alike. Growth counts as the film's where it's near its composition, the precursor doesn't go on depositing with its residues, and no one foreign solid stays favoured, with over one atom a nm² of its foreign elements on the face, through all the doses (in unlimited growth, the precursor's) of the last cycle, or of most of the last ones where they swing. One usually is after some dose, so a real film may be impure. Growth doesn't count as self-limited where a longer dose of the precursor, or of a co-reactant with Al or Zn, was found to raise the deposit steeply, to several layers. All four functionals put every checked deposition from a halide, a carbonyl or RuO4 too far uphill, by about half of its enthalpy's mean size, so a lack of growth, or etching, may be false even where they agree. This model missed our pass mark against published processes (70% of each outcome right, and temperatures within 50 K, better than guessing their median and 75% in order). So did an earlier version, whose cases guided its changes. It ran at its own doses, on flat faces, and is fitted to no case, but wasn't built blind to any. Growth counted, self-limited or not, at any temperature that the paper tried, unless one foreign solid stayed favoured. The figures are rev-vdW-DF2's. Its new cases are too few for a pass. Of 6 processes that grew the metal, it grew it in 3, but all of those are just old cases with one more dose. In 6 that grew an oxide or a nitride, it grew no metal, but nothing else either. For 7 precursors, its temperatures of decomposition were a mean 219 K from the published ones (42% of the absolute temperature; +162 K with its sign), or 120 K (23%; +40 K) if their carbon can become graphite, against 85 K for guessing their median. Many of the published ones are only upper bounds, and one is disputed. On the old cases, which are no test of the changes, it grew the metal in 19 of the 24 that did (RPBE in 4, and rev-vdW-DF2 in 2 if every adsorbate crowds every other), and wrongly in 3 of the 11 that didn't. It was off by 78 K (16%; +58 K) in 18 lowest reported temperatures of growth, against 47 K for guessing, and by 267 K (50%; +255 K) in 8 of decomposition, or 126 K (24%; +37 K) with graphite, against 86 K. Temperatures outside 50 to 650 °C count as those ends, and without graphite 9 of the 15 precursors didn't decompose below 650 °C. Most of the processes that grew the metal burn the ligands of Ru, Rh or Ir, and none confirms the model's growth from a chloride, or of a silicide or an aluminide. The model also missed our pass mark on published processes for Co, Cu, Ni, Pt, W and four nitrides, with no silicide or aluminide among them. They were listed beforehand, but the model was then changed after runs on closely related cycles, and a few weren't calculated. In rev-vdW-DF2 it grew the metal in 13 of 15 that did (7 if every adsorbate crowds every other, and 4 in RPBE), though two of those were only a Cu precursor's own decomposition. The count stayed at 13 until more of nitrogen's steps were added, which made it 14, but that came after these results had been seen, so the gain is no test. It grew the metal in just 2 of 12 more that had been set aside as poorer tests. It grew a conducting nitride in 2 of 10 that did, and only from 450 °C. Of 28 that gave an oxide, another nitride or nothing, it wrongly grew the conductor in 11 (4 with that crowding), and nothing in 14. With O₂ or O₃ as the only co-reactant, all 12 processes of Co, Cu, Ni and W really gave oxides, but it gave the metal in 7. It was off by a mean 122 K (23% of the absolute temperature; +89 K with its sign) in 11 lowest reported temperatures of growth, most of all on the nitrides, against 79 K for guessing their median. In 11 temperatures of decomposition, many only bounds and none on Cu or Ni, it was off by 264 K (51%; +264 K), or 135 K (26%; +84 K) with graphite, against 66 K. Those figures count as 650 °C the 2 that didn't grow below that, and the 7 that didn't decompose (1 with graphite)."], "members": [{"member": "NiAl(100)", "note": "Any metal from the precursor by itself grows at this compound face's rates, though it would soon cover the face, so such growth may be false. As the precursor lands, a ligand already lets go of much of its hold on the metal, so its binding includes that, and its first barriers aren't those of the whole molecule. Whether a search finds such a form is partly chance, and can make similar precursors' binding differ by over 2 eV. The precursor's carbon has no sink in the model's main runs, so any that stays shuts the face, and limits the growth by assumption. A lack of deposition by the precursor alone, or a window's upper end, is therefore no sign that it's stable. In the other limit, if its carbon can also become graphite with no barrier, which may be too easy, the precursor alone first goes on depositing at 350 °C in rev-vdW-DF2. Only bare C atoms and chains become graphite, so any other fragments can jam the face, and delay that by over 100 K. Each functional takes free Ni(tmeda)Cl2 at its own lowest spin, with 0 unpaired electrons in rev-vdW-DF2, but 2 in r²SCAN+rVV10 and 2 in RPBE. On the face they all began from rev-vdW-DF2's spin, so one that favours another may bind it too weakly, by up to several tenths of an eV. In rev-vdW-DF2 at 325 to 400 °C a dose converts or removes nearly all of the main solid in the one layer within reach, so with a deeper reach it might go on. Near or below the simulated amounts of C*, DFT's layers rebuild the face or react, so their saturation is unsure, and a real face may go on reacting.", "rev-vdW-DF2": 0.0, "r²SCAN+rVV10": 0.0, "optB88-vdW": 0.0, "RPBE": 0.0}, {"member": "NiAl(110)", "note": "The precursor's carbon has no sink in the model's main runs, so any that stays shuts the face, and limits the growth by assumption. A lack of deposition by the precursor alone, or a window's upper end, is therefore no sign that it's stable. In the other limit, if its carbon can also become graphite with no barrier, which may be too easy, the precursor alone first goes on depositing at 425 °C in rev-vdW-DF2. Only bare C atoms and chains become graphite, so any other fragments can jam the face, and delay that by over 100 K. Each functional takes free Ni(tmeda)Cl2 at its own lowest spin, with 0 unpaired electrons in rev-vdW-DF2, but 2 in r²SCAN+rVV10 and 2 in RPBE. On the face they all began from rev-vdW-DF2's spin, so one that favours another may bind it too weakly, by up to several tenths of an eV.", "rev-vdW-DF2": 0.0, "r²SCAN+rVV10": 0.0, "optB88-vdW": 0.0, "RPBE": 0.0}, {"member": "Ni₂Al₃(10-11)", "note": "As the precursor lands, a ligand already lets go of much of its hold on the metal, so its binding includes that, and its first barriers aren't those of the whole molecule. Whether a search finds such a form is partly chance, and can make similar precursors' binding differ by over 2 eV. The precursor's carbon has no sink in the model's main runs, so any that stays shuts the face, and limits the growth by assumption. A lack of deposition by the precursor alone, or a window's upper end, is therefore no sign that it's stable. In the other limit, if its carbon can also become graphite with no barrier, which may be too easy, the precursor alone still stops up to 650 °C in rev-vdW-DF2. Other residues, or fragments that don't reach bare C, can still shut the face, so that is no sign of stability either. Each functional takes free Ni(tmeda)Cl2 at its own lowest spin, with 0 unpaired electrons in rev-vdW-DF2, but 2 in r²SCAN+rVV10 and 2 in RPBE. On the face they all began from rev-vdW-DF2's spin, so one that favours another may bind it too weakly, by up to several tenths of an eV.", "rev-vdW-DF2": 0.0, "r²SCAN+rVV10": 0.0, "optB88-vdW": 0.0, "RPBE": 0.0}], "agreement": {"margin": 25.0, "all methods but RPBE": {"on_each_member's_sign": {"agree": 0, "disagree": 0, "too_close_to_tell": 3}, "on_each_pair's_order": {"agree": 0, "disagree": 0, "too_close_to_tell": 3}}, "all methods": {"on_each_member's_sign": {"agree": 0, "disagree": 0, "too_close_to_tell": 3}, "on_each_pair's_order": {"agree": 0, "disagree": 0, "too_close_to_tell": 3}}, "r²SCAN+rVV10 against rev-vdW-DF2": {"on_each_member's_sign": {"agree": 0, "disagree": 0, "too_close_to_tell": 3}, "on_each_pair's_order": {"agree": 0, "disagree": 0, "too_close_to_tell": 3}, "mean_difference": 0.0, "mean_absolute_difference_as_percent_of_the_mean_size": null, "mean_absolute_difference_in_changes_between_members_as_percent_of_their_mean_size": null}, "optB88-vdW against rev-vdW-DF2": {"on_each_member's_sign": {"agree": 0, "disagree": 0, "too_close_to_tell": 3}, "on_each_pair's_order": {"agree": 0, "disagree": 0, "too_close_to_tell": 3}, "mean_difference": 0.0, "mean_absolute_difference_as_percent_of_the_mean_size": null, "mean_absolute_difference_in_changes_between_members_as_percent_of_their_mean_size": null}, "RPBE against rev-vdW-DF2": {"on_each_member's_sign": {"agree": 0, "disagree": 0, "too_close_to_tell": 3}, "on_each_pair's_order": {"agree": 0, "disagree": 0, "too_close_to_tell": 3}, "mean_difference": 0.0, "mean_absolute_difference_as_percent_of_the_mean_size": null, "mean_absolute_difference_in_changes_between_members_as_percent_of_their_mean_size": null}}}]}